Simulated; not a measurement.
{"formula": "Gd2ZnO4", "space_group": "C2/m", "property": "magnetic ground state among collinear orders", "method": {"name": "r²SCAN", "program": "dft", "known_error": "On compounds whose moments are Gd's in our tests, it told rightly whether a magnet has a net moment or is an antiferromagnet in 74 of 88, and gave a net moment to 14 of the 68 antiferromagnets. Its competing phases and elements may have used one too. Put on one zero, their energies agreed within 0.13 meV per atom in nine of ten, but about one magnetic run in fifty ended in another state."}, "notes": ["The moments are spins alone, and a site's is that within a sphere whose radius is about 0.4 of its atom's shortest bond.", "A label such as Gd1 counts that element's sites, in the structure's order.", "The gap in r²SCAN is typically 20 to 30% too narrow, by our tests."], "caution": "Some of these results are doubtful; see the notes after them.", "values": {"magnetic_order": "antiferromagnetic", "kind_of_order_is_decided_in_this_method": false, "net_moment_μB_per_formula_unit": 0.0, "site_moments_μB": {"Gd1": [6.84, -6.84], "Gd2": [6.85, -6.85]}, "list_of_orders": [{"order": "the ground state's order (spins opposed in none of the Gd1–Gd1 pairs at 3.61 Å, none at 3.65 Å, all of the Gd1–Gd2 pairs at 3.69 Å, none at 4.97 Å and none at 6.18 Å)", "energy_meV_per_magnetic_atom": -3.7}, {"order": "spins opposed in all of the Gd1–Gd1 pairs at 3.61 Å, all at 3.65 Å, half of the Gd1–Gd2 pairs at 3.69 Å, all at 4.97 Å and none at 6.18 Å", "energy_meV_per_magnetic_atom": -3.4}, {"order": "spins opposed in all of the Gd1–Gd1 pairs at 3.61 Å, all at 3.65 Å, half of the Gd1–Gd2 pairs at 3.69 Å, all at 4.97 Å and all at 6.18 Å", "energy_meV_per_magnetic_atom": -3.4}, {"order": "parallel spins", "energy_meV_per_magnetic_atom": 0}]}, "structure": {"cell": {"a": 13.507, "b": 3.605, "c": 9.823, "beta": 120.53}, "sites": [["Gd", "4i", 0.1136, 0, 0.4515], ["Gd", "4i", 0.3444, 0, 0.1867], ["Zn", "4i", 0.3458, 0, 0.7865], ["O", "4i", 0.0796, 0, 0.6546], ["O", "4i", 0.2551, 0, 0.3655], ["O", "4i", 0.2966, 0, 0.9298], ["O", "4i", 0.4525, 0, 0.7212]], "relaxed_in": "r²SCAN", "starting_structure": "a guess, made by putting other elements into another crystal's structure, and relaxing or resizing it with learned potentials"}, "ground_state": {"method": "r²SCAN", "program": "dft", "energy_above_hull_meV_per_atom": 53}, "notes_on_the_results": {"notes": ["By their coarse meshes of k-points, the list's energies can be several meV off.", "The magnetic order is undecided, since the lowest states are too close to rank with confidence. One of them has a net moment of 7.0 μB per formula unit, and the values are for another. Spins are parallel out to 3.65 Å, and opposed in all of the Gd1–Gd2 pairs at 3.69 Å and in all of the Gd2–Gd2 pairs at 3.70 Å. The spins form alternating (010) layers, 1.8 Å apart. The pairs that O bridges at over 140° are Gd–O–Gd at 4.97 Å (161°), all parallel.", "This is the lowest state found from 26 collinear starts. The list's distances and energies, per Gd, are from rougher runs with fewer k-points, on the structure relaxed from parallel spins. With the full k-points, and relaxed only where that promised a gain, this state lies 3.7 meV per Gd below parallel spins. Relaxing this order promised next to no gain, so its structure is the one to which the parallel start relaxed. The list leaves out further states, from −3.3 up."]}}